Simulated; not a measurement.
{"film": "amorphous InGaZnO₄", "defect": "one added F", "series": "Added F atoms in amorphous InGaZnO₄, from site to site", "method": "Plane-wave PAW DFT in our DFT code, at the one k-point (¼, ¼, ¼) and at the film's own fixed lattice. r²SCAN found the structures, with the middle of a smooth cutoff at 330 eV in the searches and then at 540 eV. HSE06, DD-PBE0 and HISS are single points at those structures, at 510 eV. DD-PBE0 has 1/ε∞ = 0.276 of exact exchange, by the film's calculated ε∞, and HISS is a double range-separated hybrid. An even number of electrons was relaxed without spin, and then tested for a lower magnetic state in r²SCAN, but not in the hybrids. \"HSE06, relaxed\" is no single point, but has each structure converged again in HSE06. At each charge DFT relaxed starting structures about the site. Where a first round of those gave a form of the wanted sort, with an even number of electrons, a learned potential proposed more. The lowest form of that sort was taken, which needn't be the lowest in the cell. Where hops were searched, it then settled, step by step, into any lower minimum that it reaches with its charge kept, either over less than 0.2 eV or, if that minimum is no hop away, by a way no higher than its lowest hop. The film wasn't annealed about it. Only the ion F⁻ was searched, between the film's atoms or in the place of an O that it pushes out. The first starts lay within about 3.5 Å of the chosen O, and were followed wherever they relaxed to. A hop moves the defect by over 1.5 Å, or changes which anions are bonded to each other. It keeps its charge all the way, and in r²SCAN has a barrier back of at least 0.15 eV. Ways on which the charge leaves for a band weren't aimed at, and don't count. A move of under 2.5 Å counts only if the ion both loses a metal and gains one. Changing places with an O was hardly searched. A hop may only cross the void that it's in, and leaving that can take several times as much, so the lowest doesn't show how mobile it is. A hop's barrier is r²SCAN's highest saddle over the start, with no zero-point energy or correction for images. Where it has several, those within 0.1 eV of that one were tested too, and some lower ones, as where its prefactor is large. Its rate adds the waiting time over any of them that lengthens the wait by a quarter or more in some method. An untested one may still be the slowest. A rate is along that one way, and counts no time in any minimum but the start. A hop's end may fall further. A single hop may be undone, so these aren't the activation energies of diffusion. Climbing-image nudged elastic bands (NEBs) ran towards the likeliest neighbouring minima. A saddle was sought at each hump, and any that converged was relaxed down both sides, until saddles, or NEBs with no hump, joined the two ends, or a few rounds had run. The lowest hops found are given, with each sort of end in turn. Rates are from harmonic transition-state theory with quantum modes and no thermal expansion, times Skodje and Truhlar's tunnelling factor for a parabolic barrier. A prefactor is one saddle's rate divided by exp(−barrier/kT), so it includes the zero-point energy, which the barrier leaves out. Every method's rate has r²SCAN's prefactor, in which any other mode within 15 cm⁻¹ of zero counts as 15. The modes are the whole cell's, at the lower cutoff. Structures and charges are r²SCAN's. A way that was still unjoined after a few rounds of NEBs was dropped, unless those put it under every joined hop, in which case more were run. In, Ga and Zn count as bonded to O, F or N within 2.65, 2.35 and 2.5 Å, and to Cl within 0.35 more. Two anions are bonded within 2.1 Å, or 2.3 with Cl. A metal's count of O leaves out an added O₂. Its bond to O is broken or made if it passes that length by 0.15 Å on both sides.", "film's_making": "The film is modelled by 8 cubic, periodic and stoichiometric cells of 168 atoms, with no surface and no hydrogen of their own. A learned potential cooled each from a melt, at 10 K/ps from 1,900 to 700 K, at no pressure. r²SCAN relaxed the cells to zero pressure, though a cube keeps a shear stress of about 1 GPa, and aged them: it put a vacancy (neutral, and +2) or a proton at each O, or a hydride beside each metal atom, relaxed, undid that and relaxed again, and kept any form that was over 0.04 eV lower with no O–O or metal–metal bond. A wider search can still find lower ones. A sputtered or ALD film isn't made so, and its structure may differ.", "known_errors": "At 14 sites of seven such defects in two compositions, r²SCAN's search was repeated with about twice the starts and paths. Two, of F and Cl in an O's place, found lower starts and hadn't ended. Of the others' 14 lowest barriers, eight stayed within 0.05 eV, and six fell, by 3 to 23%, so a lower hop is often missed. Converged again in cells four times as large, in r²SCAN at the lower cutoff, 13 barriers moved by 0.06 eV (root mean square; 4% of their mean), and one of them by about 20%. Another, which moves 26 atoms, didn't converge there. At the same structures, 94 r²SCAN barriers, none of them O₂'s, differed in VASP by 0.05 eV (root mean square; 4% of their mean), and the oxide ion's by 9%. Against the RPA at the same structures, 131 barriers of F, Cl, N₂ and the oxide ion differed by 8% in r²SCAN, 4% in HSE06, 5% in DD-PBE0 and 14% in HISS (root mean squares, over their mean of 1.3 eV). These defects' prefactors weren't tested, and nor was the harmonic approximation.", "lab_check": "We know of no measured barrier or rate that is surely this defect's, so these values are unchecked.", "cell": {"atoms": "In24 Ga24 Zn24 O96", "side_Å": 12.96, "film's_density_g/cm³": 5.84}, "site": "cell 4, site 162, an O that was chosen at random, apart from its cell's others", "charges": [{"charge": "−1", "start": {"it_is": "a fluoride ion", "its_anions": [{"atom": "F", "its_metals_(and_how_many_O_each_has)": "In at 2.10 Å (4 O), Zn at 2.24 Å (4 O), In at 2.32 Å (5 O)", "Bader_charge_e": -0.8}]}, "search": "42 relaxations at neighbouring places, 41 NEBs and 38 saddles, some of which may be the same", "hops": [{"hop": "F moves to another place", "found_by": "the search from cell 4, site 130, which reached this same start", "its_move_Å": 1.52, "its_metals": {"kept": "In2", "lost": "Zn", "gained": "Zn"}, "saddles_on_the_way": 2, "at_the_highest": "a rearrangement on the way", "film's_change": {"furthest_move": "F by 1.52 Å", "move_over_0.5_Å": "1 F, 4 O, 3 Zn, 1 In and 2 Ga", "bonds_broken": "4 Zn–O", "bonds_made": "1 In–O, 1 Ga–O and 3 Zn–O"}, "saddle": {"its_unstable_mode_moves_most": "Zn", "its_anions": [{"atom": "F", "its_metals_(and_how_many_O_each_has)": "In at 2.10 Å (5 O), Zn at 2.20 Å (3 O), In at 2.31 Å (5 O)", "Bader_charge_e": -0.8}], "moving_O's_metals": "Ga at 1.80 Å (4 O), Ga at 1.90 Å (5 O)", "atoms_within_3.5_Å_of_the_moving_O_xyz": "O 0.00 0.00 0.00; Ga -1.55 -0.27 0.86; Ga 0.25 1.14 -1.50; O 1.53 -0.19 -2.20; Zn 1.09 1.59 1.93; Zn -0.13 -2.67 -0.57; Zn 2.40 -1.30 -0.94; O -0.60 2.34 1.71; O -1.30 2.31 -1.33; O 1.51 2.43 -1.16; O -1.52 -1.01 2.51; O -2.81 1.12 0.87; O -0.88 -2.10 -2.24; O 1.63 -2.77 0.12; O -2.80 -1.57 0.25; Ga -1.84 2.64 0.41; Ga 0.21 -0.99 -3.22; O -0.68 0.67 -3.25; Zn 2.98 1.63 -0.33", "imaginary_wavenumber_cm⁻¹": 75}, "end": {"it_is": "a fluoride ion", "its_anions": [{"atom": "F", "its_metals_(and_how_many_O_each_has)": "In at 2.09 Å (5 O), Zn at 2.23 Å (4 O), In at 2.26 Å (5 O)", "Bader_charge_e": -0.8}]}, "end_over_the_start_eV": {"r²SCAN": 0.67, "HSE06": 0.72, "DD-PBE0": 0.73, "HISS": 0.8, "HSE06, relaxed": 0.73}, "barrier_eV": {"r²SCAN": 1.01, "HSE06": 1.02, "DD-PBE0": 1.02, "HISS": 1.05, "HSE06, relaxed": 1.02}, "barrier's_range_across_methods": {"eV": 0.04, "percent_of_their_mean": 4}, "zero-point_change_eV": 0.01, "other_saddles_that_slow_it": [{"over_r²SCAN's_highest_eV": {"r²SCAN": -0.02, "HSE06": -0.05, "DD-PBE0": -0.05, "HISS": -0.09}, "imaginary_wavenumber_cm⁻¹": 36, "zero-point_change_eV": 0.02, "prefactor_THz": {"100 °C": 0.97, "250 °C": 1.1, "400 °C": 1.2}}], "rates": {"100 °C": {"prefactor_THz": 2.6, "log10_of_the_rate_per_second": {"r²SCAN": -1.6, "HSE06": -1.6, "DD-PBE0": -1.6, "HISS": -1.8, "HSE06, relaxed": -1.6}, "range_in_decades": 0.3}, "250 °C": {"prefactor_THz": 2.8, "log10_of_the_rate_per_second": {"r²SCAN": 2.3, "HSE06": 2.3, "DD-PBE0": 2.3, "HISS": 2.2, "HSE06, relaxed": 2.3}, "range_in_decades": 0.1}, "400 °C": {"prefactor_THz": 2.8, "log10_of_the_rate_per_second": {"r²SCAN": 4.5, "HSE06": 4.5, "DD-PBE0": 4.5, "HISS": 4.4, "HSE06, relaxed": 4.5}, "range_in_decades": 0.1}}, "notes": ["Its rates count the other saddle given too, while the barrier and the prefactor beside them are those of r²SCAN's highest alone. A height over it is from single points at both saddles, as the search left them, with spin tested only at a narrow gap. Relaxed HSE06 takes HSE06's."]}, {"hop": "F moves to another place", "its_move_Å": 4.14, "its_metals": {"kept": "none", "lost": "In2Zn", "gained": "Zn2"}, "saddles_on_the_way": 1, "film's_change": {"furthest_move": "F by 4.14 Å", "move_over_0.5_Å": "1 F, 1 Zn and 1 O"}, "saddle": {"its_unstable_mode_moves_most": "F", "its_anions": [{"atom": "F", "its_metals_(and_how_many_O_each_has)": "In at 2.24 Å (4 O), Zn at 2.44 Å (4 O), Zn at 2.44 Å (4 O)", "Bader_charge_e": -0.81}], "atoms_within_3.5_Å_of_the_moving_F_xyz": "F 0.00 0.00 0.00; In -1.05 -1.75 -0.93; O -2.38 -0.47 -0.01; Zn 2.22 -0.98 -0.16; Zn -1.88 1.30 -0.86; Zn -1.82 -0.49 1.80; O 0.84 -2.44 -0.40; O 2.20 0.74 -1.20; O -0.70 1.92 -2.28; O -1.13 0.70 3.00; In 1.11 1.12 -2.98", "imaginary_wavenumber_cm⁻¹": 111}, "end": {"it_is": "a fluoride ion", "its_anions": [{"atom": "F", "its_metals_(and_how_many_O_each_has)": "Zn at 2.02 Å (3 O), Zn at 2.08 Å (4 O)", "Bader_charge_e": -0.8}]}, "end_over_the_start_eV": {"r²SCAN": 0.39, "HSE06": 0.32, "DD-PBE0": 0.32, "HISS": 0.32, "HSE06, relaxed": 0.32}, "barrier_eV": {"r²SCAN": 1.17, "HSE06": 1.1, "DD-PBE0": 1.11, "HISS": 1.12, "HSE06, relaxed": 1.1}, "barrier's_range_across_methods": {"eV": 0.07, "percent_of_their_mean": 6}, "zero-point_change_eV": 0.01, "rates": {"100 °C": {"prefactor_THz": 8.6, "log10_of_the_rate_per_second": {"r²SCAN": -2.9, "HSE06": -1.9, "DD-PBE0": -2.0, "HISS": -2.2, "HSE06, relaxed": -1.9}, "range_in_decades": 0.9}, "250 °C": {"prefactor_THz": 9.5, "log10_of_the_rate_per_second": {"r²SCAN": 1.7, "HSE06": 2.4, "DD-PBE0": 2.3, "HISS": 2.2, "HSE06, relaxed": 2.4}, "range_in_decades": 0.7}, "400 °C": {"prefactor_THz": 9.9, "log10_of_the_rate_per_second": {"r²SCAN": 4.2, "HSE06": 4.8, "DD-PBE0": 4.7, "HISS": 4.6, "HSE06, relaxed": 4.8}, "range_in_decades": 0.5}}}, {"hop": "F moves to another place", "its_move_Å": 3.38, "its_metals": {"kept": "Zn", "lost": "In2", "gained": "Zn2"}, "saddles_on_the_way": 1, "film's_change": {"furthest_move": "F by 3.38 Å", "move_over_0.5_Å": "1 F, 2 Zn and 2 O", "bonds_broken": "4 Zn–O", "bonds_made": "2 Zn–O"}, "saddle": {"its_unstable_mode_moves_most": "F", "its_anions": [{"atom": "F", "its_metals_(and_how_many_O_each_has)": "Zn at 2.03 Å (4 O), In at 2.53 Å (4 O)", "Bader_charge_e": -0.81}], "atoms_within_3.5_Å_of_the_moving_F_xyz": "F 0.00 0.00 0.00; Zn -1.65 0.91 -0.76; O -2.23 -0.93 0.06; In -0.92 -2.16 -0.93; Zn -1.57 -0.89 1.82; O 2.37 0.34 -1.13; O 0.85 -2.58 -0.01; Zn 2.40 -1.39 -0.10; O -0.57 1.55 -2.27; O -2.06 2.36 0.63; O -0.95 0.32 3.04; In 1.25 0.76 -2.91; Ga 2.92 1.86 -0.34; Zn -1.03 2.18 2.53", "imaginary_wavenumber_cm⁻¹": 108}, "end": {"it_is": "a fluoride ion", "its_anions": [{"atom": "F", "its_metals_(and_how_many_O_each_has)": "Zn at 2.10 Å (3 O), Zn at 2.15 Å (4 O), Zn at 2.19 Å (4 O)", "Bader_charge_e": -0.8}]}, "end_over_the_start_eV": {"r²SCAN": 0.79, "HSE06": 0.67, "DD-PBE0": 0.67, "HISS": 0.63, "HSE06, relaxed": 0.67}, "barrier_eV": {"r²SCAN": 1.27, "HSE06": 1.18, "DD-PBE0": 1.18, "HISS": 1.17, "HSE06, relaxed": 1.18}, "barrier's_range_across_methods": {"eV": 0.1, "percent_of_their_mean": 9}, "zero-point_change_eV": 0.02, "rates": {"100 °C": {"prefactor_THz": 5.9, "log10_of_the_rate_per_second": {"r²SCAN": -4.3, "HSE06": -3.1, "DD-PBE0": -3.2, "HISS": -3.0, "HSE06, relaxed": -3.1}, "range_in_decades": 1.4}, "250 °C": {"prefactor_THz": 6.8, "log10_of_the_rate_per_second": {"r²SCAN": 0.6, "HSE06": 1.5, "DD-PBE0": 1.5, "HISS": 1.6, "HSE06, relaxed": 1.5}, "range_in_decades": 1.0}, "400 °C": {"prefactor_THz": 7.3, "log10_of_the_rate_per_second": {"r²SCAN": 3.4, "HSE06": 4.1, "DD-PBE0": 4.0, "HISS": 4.1, "HSE06, relaxed": 4.1}, "range_in_decades": 0.8}}}], "barriers_of_the_other_hops_that_were_found,_in_r²SCAN_at_the_lower_cutoff_eV": [1.81, 2.13, 2.4], "notes": ["While its hops were searched, it settled 0.16 eV under the first search's lowest form, in r²SCAN, and they start from there."]}], "note_on_the_runs": "A run of rough relaxations has up to four, with the time of all and the steps of the longest.", "run_times": ["rough r²SCAN relaxations of a search, in our DFT code, 24 runs (169 atoms): 110 to 3,256 s each on 4 vCPUs (AMD EPYC, Intel Xeon).", "rough r²SCAN bands, with their saddles and descents, in our DFT code, 67 runs (169 atoms): 294 to 12,530 s each on 4 vCPUs (AMD EPYC, Intel Xeon).", "r²SCAN saddle search and single point, in our DFT code, 4 runs (169 atoms): 197 to 249 s each on 8 vCPUs (AMD EPYC).", "single points in HSE06, DD-PBE0, HISS, with the search for lower states, in our DFT code, 8 runs (169 atoms): 41 to 78 s each on one H100.", "HSE06 saddle search and single point, in our DFT code, 4 runs (169 atoms): 28 to 39 s each on one H100.", "r²SCAN relaxation and single point, in our DFT code, 4 runs (169 atoms): 206 to 330 s each on 8 vCPUs (AMD EPYC, Intel Xeon).", "HSE06 relaxation and single point, in our DFT code, 4 runs (169 atoms): 24 to 30 s each on one H100.", "the whole cell's rough r²SCAN force constants, by finite differences, in our DFT code, 7 runs (169 atoms): 205 to 285 s each on one H100.", "single points in r²SCAN, HSE06, DD-PBE0, HISS, with the search for lower states, in our DFT code, 2 runs (169 atoms): 46 to 84 s each on one H100."]}